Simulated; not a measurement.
{"formula": "Sr11Ir4O24", "space_group": "I4_1/a", "property": "orbital make-up of the electronic states", "method": {"name": "r²SCAN, with Löwdin's projections of the states", "program": "our DFT code", "known_error": "In our tests on 61 crystals, our DFT code and VASP agreed within 0.05 eV on a centre and 1 point on a share nine times in ten, but another choice of orbitals often changes a share by 10 to 60% of itself, and typically moves a centre by 0.1 eV, or by 0.3 for an early metal's d and 0.7 for a metal's p."}, "notes": ["Our DFT code projects the states on free atoms' orbitals, made orthogonal by Löwdin's method, and our own script averages over energy, so counts and shares are approximate.", "A shell's centre is the mean energy of the middle 80% of its filled states, over all its element's atoms, and its marks are the means around their 10% and 90% points. Its count includes its share of the bonds, so a formally empty shell has one too.", "What a shell has below the lowest energy that is counted, as in the 2s bands of N, O and F, is left out, so its count can be short.", "Energies are from the Fermi level, and states are counted down to −12 eV. A shell may have gaps between its marks, so its centre is a mean and needn't be a level. Weight in a distant band can pull a mark far out, and the centre too.", "Densities of states are of both spins, and are converged to about 5%, except beside narrow peaks and in dips. Those at the Fermi level are averaged over about 0.1 eV, so beside a steep edge they take in its tail.", "The rest of the states lies in shells that aren't named, such as most elements' outer s, or in no orbital, as between the atoms. Most metals' empty p shells aren't projected on, so their neighbours' counts and shares take in part of that weight.", "The empty d shell of Sr is projected on for the shares, and not for the counts.", "The d shell of Sr is wide enough to take in part of the neighbours' states, so its weight at the Fermi level can be too high.", "These states are calculated without spin–orbit coupling, which would split Ir 5d.", "The remaining notes are on the crystal's structure and ground state.", "Without a U, r²SCAN can turn an insulating oxide or halide with moments into a metal.", "The magnetic orders were compared without spin–orbit coupling, which is strong on Ir, and can change which is lowest.", "r²SCAN can give a metal moments that are too large, or that the real one lacks, and can choose the wrong order."], "caution": "The crystal's structure or ground state is in some doubt; see the notes after the results.", "structure": {"origin_choice": 2, "cell": {"a": 11.691, "c": 16.074}, "sites": [["Sr", "4a", 0, 0.25, 0.125], ["Sr", "8e", 0, 0.25, 0.3622], ["Sr", "16f", 0.0261, 0.0383, 0.7182], ["Sr", "16f", 0.2058, 0.014, 0.1367], ["Ir", "8c", 0, 0, 0], ["Ir", "8d", 0, 0, 0.5], ["O", "16f", 0.0121, 0.4753, 0.1183], ["O", "16f", 0.0785, 0.4229, 0.5864], ["O", "16f", 0.0957, 0.1269, 0.4772], ["O", "16f", 0.1061, 0.4346, 0.4221], ["O", "16f", 0.1135, 0.1166, 0.998], ["O", "16f", 0.1207, 0.3856, 0.9815]], "relaxed_in": "r²SCAN", "starting_structure": "a guess, made by putting other elements into another crystal's structure, and relaxing or resizing it with learned potentials"}, "values": {"filled_shells": {"Ir 5d": {"electrons_per_atom": 5.9, "centre_eV": -5.39, "lower_mark_eV": -6.4, "upper_mark_eV": -0.7}, "O 2p": {"electrons_per_atom": 5.0, "centre_eV": -2.54, "lower_mark_eV": -5.7, "upper_mark_eV": -0.9}}, "states_at_the_fermi_level_per_eV_per_atom": 0.35, "mean_states_per_eV_per_atom_in_ranges_from_the_fermi_level": {"−1.5 to 0 eV": 0.65, "−0.3 to 0 eV": 0.56, "0 to 0.3 eV": 0.17, "0 to 1.5 eV": 0.24}, "shares_at_the_fermi_level_percent": {"O 2p": 58, "Ir 5d": 35, "Sr 4d": 4, "the rest": 3}, "states_at_the_fermi_level_per_eV_per_atom_of_its_element": {"Sr 4d": 0.053, "Ir 5d": 1.2, "O 2p": 0.33}}, "ground_state": {"method": "r²SCAN", "program": "our DFT code", "energy_above_hull_meV_per_atom": 0, "magnetic_order": "ferrimagnetic", "kind_of_order_is_decided_in_this_method": false}, "notes_on_the_results": {"notes": ["Within 1.5 eV of the Fermi level the density of states, per eV and atom and averaged over about 0.1 eV, is highest (1.26) at −1.45 eV. It stays above half of that from −2.48 to −0.98 eV, which reaches beyond those 1.5 eV. Within 1.5 eV of the Fermi level it is lowest (0.000) at the upper end of that range.", "The remaining notes are on the crystal's structure and ground state.", "The magnetic order is undecided, since the lowest states are too close to rank with confidence.", "In its magnetic order, a distortion shifts atoms by up to 0.02 Å, which is averaged out in the structure that is given."]}, "run_times": {"this_property": ["Our DFT code, r²SCAN single point with density of states, 2 runs (78 atoms, 5×5×5 k-mesh, 8×8×8 k-mesh for the density of states, spin-polarised): 73 to 81 min each on 16 vCPUs (AMD EPYC).", "Of these, the runs added for the analysis of the shells (methods run: r²SCAN) used 19 vCPU-hours.", "Of these, the runs added for the analysis of the Fermi level (methods run: r²SCAN) used 21 vCPU-hours.", "A calculation may also rest on runs that weren't added for it."]}}